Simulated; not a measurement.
{"material": "P4₂/mnm SnO₂(101) on Pnnm FeP₂(001)", "family": "junctions of semiconductors and insulators", "design": {"substrate": "FeP2", "film": "SnO2", "fit": 1}, "method": "One abrupt interface between two stoichiometric slabs in vacuum, at 0 K, with the film strained to the substrate. Each crystal was relaxed beforehand in r²SCAN+rVV10 in VASP. The learned potential PET-MAD ranked its faces and endings, and with D3 chose the arrangement, and but for a ferromagnet set the film's thinning and inner displacements and each slab's far face, which DFT holds as they are. r²SCAN+rVV10 in our DFT code (PAW, 480 eV, dipole correction) relaxed up to 6 Å on each side of the interface, and the same atoms of each slab alone, for up to three pairs of endings. The values are those of the pair with the highest work of separation less what its two cuts cost in the potential. Band edges are those of the unstrained bulk crystals in HSE06, plus any spin–orbit shift from r²SCAN in VASP, lined up by the atoms' potentials in each slab's middle, and followed to the interface along any field there.", "check_against_measurements": {"summary": "The valence offsets were compared with published measurements on 103 pairs, whatever face was measured, and the conduction offsets on 40, many of them derived from measured gaps. They were 0.91 and 0.93 eV off (root mean square). Half of the valence offsets were within 0.38 eV, but 19 missed by over 1 eV, and the worst by 3.9 eV. Sorted afterwards, those with a face that is said to be made neutral by a partly filled plane, or with a warning of a field, did no better than predicting no change, and those with a gap of over 6 eV were about 1.2 eV off. The work and the dipole are unchecked. About a fifth of the library was added after this comparison: most of its magnets, ordered alloys and semimetals, every crystal of over 24 atoms, and those with Pr, Nd or a noble gas.", "properties": {"valence offset": {"bar": "missed, with a mean error in a change of 0.92 eV, against a bar of 0.35 and 1.76 for predicting no change", "least_change_taken_as_resolved": "0.95 eV"}, "conduction offset": {"bar": "missed, with a mean error in a change of 0.70 eV, against a bar of 0.35 and 1.42 for predicting no change", "least_change_taken_as_resolved": "0.95 eV"}}}, "warnings": ["Nothing tests whether the two crystals would react, or whether this interface could be grown. Other faces, endings or oxygen contents can give very different values."], "caution": "Some of these results are doubtful; see the notes after them.", "substrate": {"formula": "FeP2", "space_group": "Pnnm", "lattice_lengths_A": [4.918, 5.621, 2.711], "face": "(001)", "cells_in_the_ending": 1, "outer_planes_before_relaxing": "FeP₂, FeP₂ at 1.4 Å, FeP₂ at 2.7 Å", "hse06_gap_eV": 1.61, "spin_orbit_coupling_included": false, "bare_ionisation_energy_eV": 5.74, "bare_electron_affinity_eV": 4.13}, "film": {"formula": "SnO2", "space_group": "P4_2/mnm", "lattice_lengths_A": [4.752, 4.752, 3.205], "face": "(101)", "cells_in_the_ending": 1, "outer_planes_before_relaxing": "O₂, Sn₂ at 0.8 Å, O₂ at 1.6 Å, O₂ at 2.7 Å", "hse06_gap_eV": 2.85, "spin_orbit_coupling_included": true, "bare_ionisation_energy_eV": 8.67, "bare_electron_affinity_eV": 5.82}, "fit": "1 cell of SnO₂(101) on 1 of FeP₂(001), with [010] along [100], in 27.6 Å² and 93 atoms; the film is strained by +3.5% and −1.9% in the plane and −0.6% along its normal", "values": {"valence_offset_eV": -3.09, "conduction_offset_eV": -1.86, "work_of_separation_J_per_m2": 2.65, "shortest_distance_across_A": 1.7, "interface_dipole_eV": -0.16, "alignment": "a broken gap (type III), with the lower conduction edge in SnO₂ and the higher valence edge in FeP₂"}, "standard_errors": {"valence_offset_eV": 0.2, "conduction_offset_eV": 0.2}, "definitions": {"valence_offset_eV": "The film's valence edge less the substrate's.", "conduction_offset_eV": "The film's conduction edge less the substrate's.", "work_of_separation_J_per_m2": "The energy to part the interface into two relaxed slabs, with the film still strained.", "shortest_distance_across_A": "The shortest distance between an atom of the substrate and one of the film.", "interface_dipole_eV": "How far joining raises the film's levels against the substrate's, from where a common vacuum level puts them.", "standard_errors": "Rough allowances for tied endings, a field in a slab or charge in r²SCAN's bands. They aren't statistical, and leave out the method's own error."}, "search": ["the learned potential PET-MAD, with D3's dispersion, relaxed 32 placings, and has a work of separation of 2.57 J/m² for this one", "FeP₂ ends, before relaxing and in one cell of its face, in FeP₂, FeP₂ at 1.4 Å, FeP₂ at 2.7 Å", "SnO₂ ends, before relaxing and in one cell of its face, in O₂, Sn₂ at 0.8 Å, O₂ at 1.6 Å, O₂ at 2.7 Å"], "other_endings": [], "bonding": "shortest distance across 1.70 Å (O–P, the film's atom first); contacts within 1.17 times their covalent radii and 0.7 Å of both atoms' shortest: O–P 3.6 per nm² at 1.70 Å, O–Fe 3.6 per nm² at 1.86 Å, Sn–P 3.6 per nm² at 2.56 Å", "structure": {"cell_A": [[4.918, 0.0, 0.0], [0.0, 5.621, 0.0], [0.0, 0.0, 53.76]], "symbols": "Fe P P Fe P P Fe P P Fe P P Fe P P Fe P P Fe P P Fe P P Fe P P Fe P P Fe P P Fe P P Fe P P Fe P P Fe P P Fe P P Fe P P O O Sn Sn O O O O Sn Sn O O O O Sn Sn O O O O Sn Sn O O O O Sn Sn O O O O Sn Sn O O O O Sn Sn O O", "substrate_atoms": 51, "positions_from_the_learned_potential_A": [[0.0, 0.0, 6.53], [4.13, 3.6, 6.51], [0.8, 2.02, 6.52], [2.46, 2.81, 7.74], [1.62, 4.89, 7.71], [3.3, 0.74, 7.72], [0.0, 0.0, 9.14], [4.08, 3.56, 9.12], [0.84, 2.07, 9.12], [2.46, 2.81, 10.46], [1.62, 4.89, 10.46], [3.3, 0.73, 10.46], [0.0, 0.0, 11.8], [4.08, 3.55, 11.8], [0.84, 2.08, 11.8], [2.46, 2.81, 13.16], [1.62, 4.89, 13.16], [3.3, 0.73, 13.16], [0.0, 0.0, 14.51], [4.08, 3.55, 14.51], [0.84, 2.08, 14.51], [2.46, 2.81, 15.87], [1.62, 4.89, 15.87], [3.3, 0.73, 15.87], [0.0, 0.0, 17.23], [4.08, 3.55, 17.23], [0.84, 2.08, 17.23], [2.46, 2.81, 18.58], [1.62, 4.89, 18.58], [3.3, 0.73, 18.58], [0.0, 0.0, 19.94], [4.08, 3.55, 19.94], [0.84, 2.08, 19.94], [2.46, 2.81, 21.29], [1.62, 4.89, 21.29], [3.3, 0.73, 21.29], [0.0, 0.0, 22.65], [4.08, 3.55, 22.65], [0.84, 2.08, 22.65], [2.46, 2.81, 23.97], [1.61, 4.89, 24.0], [3.31, 0.73, 24.01], [4.92, 5.62, 25.31], [4.06, 3.54, 25.33], [0.85, 2.07, 25.33], [2.45, 2.8, 26.67], [1.61, 4.88, 26.74], [3.33, 0.73, 26.78], [0.05, 5.6, 28.01], [4.05, 3.54, 28.04], [0.86, 2.08, 28.08], [3.45, 2.39, 47.25], [2.78, 5.2, 47.24], [2.07, 1.2, 46.39], [4.17, 4.01, 46.39], [0.35, 0.09, 45.72], [0.96, 2.89, 45.72], [3.41, 4.22, 44.52], [2.82, 1.41, 44.52], [1.85, 3.07, 43.81], [4.37, 0.26, 43.81], [0.37, 1.91, 43.0], [0.94, 4.72, 43.0], [3.38, 0.42, 41.98], [2.84, 3.23, 41.98], [1.88, 4.85, 41.17], [4.34, 2.04, 41.17], [0.39, 3.66, 40.36], [0.92, 0.85, 40.35], [3.38, 2.17, 39.34], [2.84, 4.98, 39.34], [1.88, 0.99, 38.53], [4.34, 3.8, 38.53], [0.39, 5.42, 37.71], [0.92, 2.61, 37.71], [3.38, 3.93, 36.7], [2.84, 1.12, 36.7], [1.88, 2.74, 35.88], [4.34, 5.55, 35.89], [0.39, 1.55, 35.07], [0.92, 4.37, 35.07], [3.42, 0.07, 34.02], [2.81, 2.87, 34.02], [1.89, 4.53, 33.27], [4.36, 1.76, 33.27], [0.4, 3.37, 32.36], [0.96, 0.58, 32.52], [3.51, 1.82, 31.36], [2.82, 4.69, 31.39], [1.89, 0.79, 30.76], [4.35, 3.6, 30.54], [0.47, 5.34, 29.8], [1.26, 2.41, 29.7]], "relaxed_positions_A": [[0.0, 0.0, 6.53], [4.13, 3.6, 6.51], [0.8, 2.02, 6.52], [2.46, 2.81, 7.74], [1.62, 4.89, 7.71], [3.3, 0.74, 7.72], [0.0, 0.0, 9.14], [4.08, 3.56, 9.12], [0.84, 2.07, 9.12], [2.46, 2.81, 10.46], [1.62, 4.89, 10.46], [3.3, 0.73, 10.46], [0.0, 0.0, 11.8], [4.08, 3.55, 11.8], [0.84, 2.08, 11.8], [2.46, 2.81, 13.16], [1.62, 4.89, 13.16], [3.3, 0.73, 13.16], [0.0, 0.0, 14.51], [4.08, 3.55, 14.51], [0.84, 2.08, 14.51], [2.46, 2.81, 15.87], [1.62, 4.89, 15.87], [3.3, 0.73, 15.87], [0.0, 0.0, 17.23], [4.08, 3.55, 17.23], [0.84, 2.08, 17.23], [2.46, 2.81, 18.58], [1.62, 4.89, 18.58], [3.3, 0.73, 18.58], [0.0, 0.0, 19.94], [4.08, 3.55, 19.94], [0.84, 2.08, 19.94], [2.46, 2.81, 21.29], [1.62, 4.89, 21.29], [3.3, 0.73, 21.29], [0.0, 0.0, 22.65], [4.08, 3.55, 22.65], [0.84, 2.08, 22.65], [2.46, 2.81, 24.0], [1.62, 4.89, 24.01], [3.31, 0.74, 24.01], [4.92, 5.62, 25.35], [4.08, 3.54, 25.35], [0.84, 2.07, 25.35], [2.45, 2.8, 26.7], [1.61, 4.87, 26.74], [3.34, 0.73, 26.77], [0.04, 5.59, 28.06], [4.05, 3.52, 28.05], [0.88, 2.09, 28.13], [3.34, 2.41, 47.34], [2.66, 5.22, 47.34], [1.95, 1.22, 46.49], [4.05, 4.03, 46.49], [0.24, 0.1, 45.82], [0.84, 2.91, 45.82], [3.29, 4.23, 44.62], [2.71, 1.42, 44.62], [1.74, 3.08, 43.91], [4.26, 0.27, 43.91], [0.26, 1.92, 43.1], [0.83, 4.73, 43.1], [3.27, 0.43, 42.08], [2.73, 3.24, 42.08], [1.77, 4.86, 41.27], [4.23, 2.05, 41.27], [0.27, 3.68, 40.45], [0.81, 0.86, 40.45], [3.27, 2.19, 39.44], [2.73, 5.0, 39.44], [1.77, 1.0, 38.63], [4.23, 3.81, 38.63], [0.27, 5.43, 37.81], [0.81, 2.62, 37.81], [3.27, 3.94, 36.8], [2.73, 1.13, 36.8], [1.77, 2.76, 35.98], [4.23, 5.57, 35.98], [0.27, 1.57, 35.17], [0.81, 4.38, 35.17], [3.3, 0.08, 34.14], [2.72, 2.89, 34.14], [1.77, 4.53, 33.36], [4.24, 1.76, 33.36], [0.29, 3.38, 32.46], [0.85, 0.6, 32.62], [3.39, 1.82, 31.49], [2.7, 4.7, 31.5], [1.78, 0.79, 30.85], [4.22, 3.6, 30.61], [0.35, 5.38, 29.87], [1.29, 2.41, 29.75]], "largest_force_eV_per_A": 0.055}, "notes_on_the_results": {"warnings": ["The slab of FeP₂ carries a field, by which its levels are put 0.18 eV higher at the interface than in its middle. The values are less sure for that.", "Alone, the slab of FeP₂ has states deep in its gap, as a face that isn't fully reconstructed does. Its bare levels, the dipole and the work may therefore be far from a real surface's.", "The slab of SnO₂ carries a field, by which its levels are put 0.44 eV lower at the interface than in its middle. The values are less sure for that.", "In r²SCAN's narrower gaps the two crystals' bands overlap, so charge that passes between them may make the offsets too small."]}, "run_times": ["structure search with the learned potential PET-MAD and D3 (93 atoms): 211 s on 16 vCPUs (AMD EPYC).", "r²SCAN+rVV10 potentials and edges of a bulk crystal in our DFT code, 2 runs (6 atoms): 6 to 7 s each on 16 vCPUs (AMD EPYC, Intel Xeon).", "HSE06 band edges of a bulk crystal in our DFT code, 2 runs (6 atoms): 5 to 6 s each on 16 vCPUs (AMD EPYC).", "r²SCAN+rVV10 relaxation of a slab in our DFT code, 3 runs (42 to 93 atoms): 35 to 762 s each on 16 vCPUs (AMD EPYC, Intel Xeon).", "r²SCAN+rVV10 single point of a slab in our DFT code, 3 runs (42 to 93 atoms): 14 to 66 s each on 16 vCPUs (AMD EPYC)."]}